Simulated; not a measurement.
{"material": "I4₁/a NbO₂(100) on R-3m RbHoO₂(0001)", "family": "junctions of semiconductors and insulators", "design": {"substrate": "RbHoO2", "film": "NbO2", "fit": 1}, "method": "One abrupt interface between two stoichiometric slabs in vacuum, at 0 K, with the film strained to the substrate. Indices are on the axes of each space group's standard setting. Each crystal was relaxed beforehand in r²SCAN+rVV10 in VASP. The learned potential PET-MAD ranked its faces and endings, and with D3 chose the arrangement, and but for magnetic metals and some other magnets set the film's thinning and inner displacements and each slab's far face, which DFT holds as they are. r²SCAN+rVV10 in our DFT code (PAW, 480 eV, dipole correction) relaxed up to 6 Å on each side of the interface, and the same atoms of each slab alone, for up to three pairs of endings. The values are those of the pair with the highest work of separation less the cost of its two cuts, which is the potential's less what the bare slabs gain in DFT. Band edges are those of the unstrained bulk crystals in HSE06, plus any spin–orbit shift from r²SCAN in VASP, lined up by the atoms' potentials in each slab's middle, and followed to the interface along any field there.", "check_against_measurements": {"summary": "The valence offsets were compared with published measurements on 103 pairs, whatever face was measured, and the conduction offsets on 40, many of them derived from measured gaps. They were 0.91 and 0.93 eV off (root mean square). Half of the valence offsets were within 0.38 eV, but 19 missed by over 1 eV, and the worst by 3.9 eV. Sorted afterwards, those with a face that is said to be made neutral by a partly filled plane, or with a warning of a field, did no better than predicting no change, and those with a gap of over 6 eV were about 1.2 eV off. The work and the dipole are unchecked. About a fifth of the library was added after this comparison: most of its magnets, ordered alloys and semimetals, every crystal of over 24 atoms, and those with Pr, Nd or a noble gas.", "properties": {"valence offset": {"bar": "missed, with a mean error in a change of 0.92 eV, against a bar of 0.35 and 1.76 for predicting no change", "least_change_taken_as_resolved": "0.95 eV"}, "conduction offset": {"bar": "missed, with a mean error in a change of 0.70 eV, against a bar of 0.35 and 1.42 for predicting no change", "least_change_taken_as_resolved": "0.95 eV"}}}, "known_limit": "Where our DFT code holds a lanthanide's 4f shell in the core, it uses pslibrary's PAW files with an added f projector. That projector was set by agreement with VASP, so a repeat in VASP isn't wholly independent. Our DFT code often warns that a k-mesh, which is shifted off Γ, lacks the crystal's symmetry. For 107 bulk crystals with that warning, the HSE06 gaps were within 0.1 eV of VASP's. Its effect on the slabs is untested.", "warnings": ["The 4f electrons of Ho are held in the core, as for a trivalent atom, by pslibrary's PAW files with an added f projector that was set by agreement with VASP.", "Only those faces of NbO₂ that have small cells were tried, so it may have one of lower energy.", "Nothing tests how far the two crystals would react in time, or whether this interface could be grown. Other faces, endings or oxygen contents can give very different values."], "caution": "Some of these results are doubtful; see the notes after them.", "substrate": {"formula": "RbHoO2", "space_group": "R-3m", "lattice_lengths_A": [3.446, 3.446, 19.424], "face": "(0001)", "cells_in_the_ending": 2, "outer_planes_before_relaxing": "Rb, O₂ at 2.1 Å", "on_the_relaxed_bare_face": "each element's outermost atom lies at a depth of 0.0 Å for Rb, 1.8 Å for O and 2.9 Å for Ho", "hse06_gap_eV": 5.06, "r2scan_rvv10_gap_without_spin_orbit_coupling_eV": 4.07, "spin_orbit_coupling_included": true, "bare_ionisation_energy_eV": 2.21, "bare_electron_affinity_eV": -2.85}, "film": {"formula": "NbO2", "space_group": "I4_1/a", "lattice_lengths_A": [13.685, 13.685, 5.986], "face": "(100)", "cells_in_the_ending": 1, "outer_planes_before_relaxing": "O₄, Nb₈O₈ at 1.5 Å, O₄ at 3.0 Å", "on_the_relaxed_bare_face": "each element's outermost atom lies at a depth of 0.0 Å for O and 1.1 Å for Nb", "note": "The lattice lengths are the unstrained crystal's, and the bare levels the strained film's.", "hse06_gap_eV": 1.52, "r2scan_rvv10_gap_without_spin_orbit_coupling_eV": 0.72, "spin_orbit_coupling_included": true, "bare_ionisation_energy_eV": 4.87, "bare_electron_affinity_eV": 3.35}, "fit": "1 cell of NbO₂(100) on 8 of RbHoO₂(0001), with [001] along [1-100], in 82.2 Å² and 288 atoms; the film is strained by +0.7% and −0.3% in the plane and +0.2% along its normal", "values": {"valence_offset_eV": -0.31, "conduction_offset_eV": -3.86, "work_of_separation_J_per_m2": 0.38, "shortest_distance_across_A": 2.99, "interface_dipole_eV": 2.34, "alignment": "staggered (type II), with the lower conduction edge in NbO₂ and the higher valence edge in RbHoO₂"}, "standard_errors": {"interface_dipole_eV": 0.01, "shortest_distance_across_A": 0.02}, "definitions": {"valence_offset_eV": "The film's valence edge less the substrate's.", "conduction_offset_eV": "The film's conduction edge less the substrate's.", "work_of_separation_J_per_m2": "The energy to part the interface into two relaxed slabs, with the film still strained.", "shortest_distance_across_A": "The shortest distance between an atom of the substrate and one of the film.", "interface_dipole_eV": "How far joining raises the film's levels against the substrate's, from where a common vacuum level puts them.", "standard_errors": "Rough allowances for tied endings, a field in a slab, charge in r²SCAN's bands or a semimetal's gap on the k-mesh. They aren't statistical, and leave out the method's own error."}, "search": ["the learned potential PET-MAD, with D3's dispersion, relaxed 32 placings of 2 pairs of endings, and has a work of separation of 0.56 J/m² for this one", "RbHoO₂(0001) is made neutral by a partly filled outer plane, and ends, before relaxing and in 2 cells of its face, in Rb, O₂ at 2.1 Å", "NbO₂ ends, before relaxing and in one cell of its face, in O₄, Nb₈O₈ at 1.5 Å, O₄ at 3.0 Å", "the potential has no spin, and was given Y in place of Ho"], "other_endings": ["in the same DFT with NbO₂ ending in another arrangement of the same planes, which ranks 0.01 J/m² behind: valence offset −0.31 eV, conduction offset −3.86 eV, dipole +2.33 eV and work of separation 0.39 J/m², with a bare ionisation energy of 4.86 eV for NbO₂ and O–Rb nearest across (its joined cell's furthest atom, of Nb, moved 0.49 Å; less sure, for next to no gap in the joined cell and states deep in a bare slab's gap)", "another pair of endings ties with the first, in this ranking or in the potential's alone, so its values could have come first"], "bonding": "shortest distance across 2.99 Å (O–Rb, the film's atom first); contacts within 1.17 times their covalent radii and 0.7 Å of both atoms' shortest: O–Rb 13.4 per nm² at 2.99–3.29 Å", "structure": {"cell_A": [[-5.168, -2.984, 0.0], [6.891, -11.936, 0.0], [0.0, 0.0, 61.44]], "symbols": "Rb O O Ho Ho O O Rb Rb O O Ho Ho O O Rb Rb O O Ho Ho O O Rb Rb O O Ho Ho O O Rb Rb O O Ho Ho O O Rb Rb O O Ho Ho O O Rb Rb O O Ho Ho O O Rb Rb O O Ho Ho O O Rb Rb O O Ho Ho O O Rb Rb O O Ho Ho O O Rb Rb O O Ho Ho O O Rb Rb O O Ho Ho O O Rb O O O O Nb Nb O O Nb Nb O O Nb Nb O O O O Nb Nb O O O O O O O O Nb Nb O O O O Nb Nb O O Nb Nb O O Nb Nb O O O O O O O O Nb Nb O O Nb Nb O O Nb Nb O O O O Nb Nb O O O O O O O O Nb Nb O O O O Nb Nb O O Nb Nb O O Nb Nb O O O O O O O O Nb Nb Nb Nb O O O O Nb Nb O O O O Nb Nb O O O O O O O O Nb Nb O O O O Nb Nb O O Nb Nb O O Nb Nb O O O O O O O O Nb Nb O O Nb Nb O O Nb Nb O O O O Nb Nb O O O O O O O O Nb Nb O O O O Nb Nb O O Nb Nb O O Nb Nb O O O O", "substrate_atoms": 96, "positions_from_the_learned_potential_A": [[1.59, -9.03, 6.75], [0.04, -9.92, 8.7], [3.38, -9.98, 8.59], [3.45, -7.95, 9.69], [1.71, -10.95, 9.84], [1.74, -8.94, 10.96], [5.13, -8.97, 10.91], [3.45, -9.95, 13.01], [-0.0, -9.95, 13.01], [1.72, -10.94, 15.11], [3.45, -7.96, 15.11], [-0.0, -11.94, 16.25], [1.72, -8.95, 16.25], [3.45, -9.95, 17.39], [-0.0, -9.95, 17.39], [3.45, -7.96, 19.49], [1.72, -10.94, 19.49], [1.7, -8.96, 21.47], [0.03, -11.92, 21.51], [-0.02, -9.95, 22.78], [3.45, -9.94, 22.64], [3.4, -7.98, 23.76], [1.77, -10.91, 23.84], [1.83, -8.94, 25.78], [-0.13, -6.04, 6.75], [-1.68, -6.94, 8.7], [1.66, -7.0, 8.59], [1.73, -4.97, 9.69], [-0.02, -7.96, 9.84], [0.02, -5.95, 10.96], [3.41, -5.99, 10.91], [1.72, -6.96, 13.01], [-1.72, -6.96, 13.01], [-0.0, -7.96, 15.11], [1.72, -4.97, 15.11], [-1.72, -8.95, 16.25], [-0.0, -5.97, 16.25], [1.72, -6.96, 17.39], [-1.72, -6.96, 17.39], [1.72, -4.97, 19.49], [-0.0, -7.96, 19.49], [-0.02, -5.98, 21.47], [-1.7, -8.93, 21.52], [-1.74, -6.97, 22.77], [1.73, -6.96, 22.66], [1.67, -4.99, 23.75], [0.05, -7.93, 23.84], [0.06, -5.89, 25.78], [-1.85, -3.06, 6.75], [-3.41, -3.95, 8.7], [-0.07, -4.01, 8.59], [0.0, -1.98, 9.69], [-1.74, -4.98, 9.84], [-1.7, -2.97, 10.96], [1.68, -3.0, 10.91], [-0.0, -3.98, 13.01], [-3.45, -3.98, 13.01], [-1.72, -4.97, 15.11], [-0.0, -1.99, 15.11], [-3.45, -5.97, 16.25], [-1.72, -2.98, 16.25], [-0.0, -3.98, 17.39], [-3.45, -3.98, 17.39], [-0.0, -1.99, 19.49], [-1.72, -4.97, 19.49], [-1.75, -2.99, 21.46], [-3.42, -5.95, 21.51], [-3.46, -3.98, 22.77], [0.01, -3.97, 22.64], [-0.04, -2.01, 23.75], [-1.67, -4.94, 23.83], [-1.6, -2.96, 25.76], [3.32, -12.01, 6.75], [1.76, -12.9, 8.7], [5.1, -12.97, 8.59], [5.17, -10.94, 9.69], [3.43, -13.93, 9.84], [3.47, -11.92, 10.96], [6.85, -11.96, 10.91], [5.17, -12.93, 13.01], [1.72, -12.93, 13.01], [3.45, -13.92, 15.11], [5.17, -10.94, 15.11], [1.72, -14.92, 16.25], [3.45, -11.94, 16.25], [5.17, -12.93, 17.39], [1.72, -12.93, 17.39], [5.17, -10.94, 19.49], [3.45, -13.92, 19.49], [3.42, -11.95, 21.47], [1.75, -14.9, 21.51], [1.71, -12.94, 22.77], [5.18, -12.92, 22.65], [5.12, -10.96, 23.75], [3.5, -13.89, 23.84], [3.52, -11.84, 25.77], [-1.17, -0.75, 54.69], [2.29, -6.71, 54.68], [-3.75, -2.23, 54.66], [-0.31, -8.21, 54.66], [3.84, -9.8, 53.17], [0.73, -3.64, 53.18], [-0.49, -10.78, 53.52], [-1.43, -3.36, 53.52], [-2.36, -1.64, 53.48], [-1.51, -9.11, 53.47], [-0.11, -5.64, 53.48], [0.81, -13.07, 53.48], [1.75, -14.79, 53.52], [0.92, -7.31, 53.52], [-2.55, -7.2, 53.57], [3.4, -11.73, 53.57], [1.95, -9.23, 53.61], [-3.99, -4.71, 53.61], [-2.16, -5.3, 53.0], [1.56, -11.11, 53.01], [-3.75, -2.24, 52.06], [-0.31, -8.21, 52.06], [-1.16, -0.75, 52.07], [2.27, -6.72, 52.07], [4.17, -9.43, 51.39], [0.25, -3.75, 51.39], [1.33, -11.17, 51.19], [-2.0, -5.14, 51.19], [-0.19, -8.02, 50.02], [2.92, -14.18, 50.02], [-4.28, -4.25, 50.0], [1.7, -8.75, 49.99], [0.18, -6.05, 49.96], [1.03, -13.52, 49.96], [2.9, -10.36, 49.98], [1.68, -3.1, 49.98], [-2.34, -7.7, 50.03], [3.72, -12.16, 50.03], [-0.1, -11.76, 49.78], [-0.77, -4.19, 49.78], [-1.86, -2.58, 49.96], [-0.95, -10.02, 49.96], [5.8, -12.54, 49.79], [2.12, -6.7, 49.8], [1.4, -11.17, 48.54], [-2.05, -5.19, 48.55], [4.04, -9.65, 48.38], [0.49, -3.73, 48.38], [-0.37, -8.21, 48.03], [-3.71, -2.18, 48.03], [2.27, -6.68, 47.87], [-1.18, -0.72, 47.87], [-2.2, -5.28, 46.64], [1.58, -11.07, 46.64], [-1.42, -3.25, 46.49], [-0.57, -10.72, 46.5], [-1.4, -8.98, 46.49], [-2.52, -1.67, 46.49], [0.82, -13.12, 46.5], [-0.05, -5.66, 46.5], [0.74, -7.4, 46.49], [1.94, -14.68, 46.49], [3.52, -11.73, 46.49], [-2.59, -7.3, 46.49], [-4.15, -4.62, 46.49], [1.97, -9.04, 46.49], [3.86, -9.74, 46.35], [0.69, -3.62, 46.35], [2.28, -6.68, 45.13], [-1.19, -0.72, 45.13], [-0.35, -8.22, 44.94], [-3.72, -2.18, 44.94], [-2.0, -5.16, 44.61], [1.36, -11.19, 44.62], [0.53, -3.71, 44.43], [4.0, -9.67, 44.43], [-1.05, -0.65, 43.21], [2.13, -6.76, 43.21], [1.78, -8.75, 43.07], [-4.32, -4.32, 43.06], [1.01, -13.58, 43.06], [0.24, -6.07, 43.07], [-3.1, -5.97, 43.07], [2.6, -10.63, 43.07], [3.71, -12.19, 43.06], [-2.3, -7.72, 43.06], [-0.96, -4.39, 43.07], [0.16, -11.7, 43.07], [-0.93, -10.12, 43.06], [-1.79, -2.65, 43.06], [-0.15, -8.08, 42.93], [-3.95, -2.3, 42.93], [0.54, -3.71, 41.69], [3.98, -9.67, 41.69], [-1.99, -5.17, 41.53], [1.35, -11.19, 41.53], [-1.23, -0.75, 41.18], [2.32, -6.66, 41.18], [-3.76, -2.2, 41.02], [-0.31, -8.18, 41.02], [3.83, -9.76, 39.78], [0.72, -3.61, 39.78], [-2.26, -1.52, 39.64], [3.51, -6.14, 39.63], [-0.56, -10.71, 39.64], [-1.43, -3.26, 39.65], [-0.04, -5.66, 39.64], [0.81, -13.12, 39.64], [6.77, -11.88, 39.64], [1.07, -7.22, 39.64], [-2.51, -7.25, 39.64], [3.44, -11.78, 39.64], [1.88, -9.09, 39.64], [-4.06, -4.57, 39.64], [-2.17, -5.26, 39.5], [1.55, -11.08, 39.5], [-3.75, -2.2, 38.28], [-0.33, -8.18, 38.27], [-1.21, -0.76, 38.09], [2.31, -6.66, 38.09], [4.03, -9.64, 37.76], [0.5, -3.73, 37.76], [1.39, -11.17, 37.58], [-2.03, -5.2, 37.58], [-0.19, -8.1, 36.36], [-3.9, -2.28, 36.35], [-4.25, -4.28, 36.22], [1.71, -8.8, 36.21], [0.15, -6.12, 36.21], [1.1, -13.53, 36.21], [2.93, -10.44, 36.21], [1.74, -3.17, 36.21], [-2.32, -7.72, 36.21], [3.73, -12.19, 36.21], [5.07, -8.86, 36.22], [-0.7, -4.24, 36.22], [-1.79, -2.66, 36.21], [-0.93, -10.11, 36.2], [-1.01, -0.62, 36.07], [2.08, -6.77, 36.07], [1.4, -11.17, 34.84], [-2.05, -5.19, 34.84], [4.04, -9.65, 34.68], [0.49, -3.73, 34.67], [-0.37, -8.21, 34.32], [-3.71, -2.18, 34.32], [2.27, -6.68, 34.16], [-1.18, -0.72, 34.16], [-2.13, -5.31, 32.93], [1.54, -11.14, 32.91], [-1.36, -3.34, 32.71], [-0.55, -10.82, 32.75], [-1.39, -9.07, 32.93], [-2.44, -1.72, 32.92], [0.85, -13.13, 32.67], [-0.06, -5.69, 32.65], [0.77, -7.5, 32.74], [1.99, -14.75, 32.72], [3.48, -11.81, 32.74], [-2.52, -7.32, 32.74], [-4.12, -4.66, 32.69], [1.99, -9.09, 32.69], [3.87, -9.83, 32.68], [0.75, -3.68, 32.7], [2.33, -6.66, 31.51], [-1.22, -0.77, 31.52], [-0.5, -8.41, 31.31], [-3.46, -2.17, 31.32], [-2.08, -5.21, 30.6], [1.31, -11.15, 30.63], [0.58, -3.7, 30.6], [4.03, -9.61, 30.63], [-1.06, -0.62, 29.69], [2.15, -6.71, 29.7], [1.71, -8.62, 29.1], [-4.39, -4.21, 29.06], [1.05, -13.65, 29.08], [0.29, -6.14, 29.08], [-3.31, -6.04, 29.02], [2.71, -10.54, 29.41], [3.76, -12.2, 29.27], [-2.31, -7.77, 29.14], [-0.87, -4.31, 29.37], [-0.01, -11.78, 29.06], [-1.02, -10.06, 29.12], [-1.78, -2.57, 29.19], [-0.2, -8.06, 29.52], [-3.95, -2.28, 29.52], [0.48, -3.72, 27.97], [3.91, -9.68, 28.0], [-2.01, -5.15, 27.98], [1.43, -11.12, 28.02]], "relaxed_positions_A": [[1.59, -9.03, 6.75], [0.04, -9.92, 8.7], [3.38, -9.98, 8.59], [3.45, -7.95, 9.69], [1.71, -10.95, 9.84], [1.74, -8.94, 10.96], [5.13, -8.97, 10.91], [3.45, -9.95, 13.01], [0.0, -9.95, 13.01], [1.72, -10.94, 15.11], [3.45, -7.96, 15.11], [0.0, -11.94, 16.25], [1.72, -8.95, 16.25], [3.45, -9.95, 17.39], [0.0, -9.95, 17.39], [3.45, -7.96, 19.49], [1.72, -10.94, 19.49], [1.7, -8.97, 21.54], [0.04, -11.92, 21.6], [-0.01, -9.96, 22.8], [3.46, -9.94, 22.66], [3.4, -7.99, 23.77], [1.79, -10.91, 23.86], [1.86, -8.93, 25.77], [-0.13, -6.04, 6.75], [-1.68, -6.94, 8.7], [1.66, -7.0, 8.59], [1.73, -4.97, 9.69], [-0.02, -7.96, 9.84], [0.02, -5.95, 10.96], [3.41, -5.99, 10.91], [1.72, -6.96, 13.01], [-1.72, -6.96, 13.01], [0.0, -7.96, 15.11], [1.72, -4.97, 15.11], [-1.72, -8.95, 16.25], [0.0, -5.97, 16.25], [1.72, -6.96, 17.39], [-1.72, -6.96, 17.39], [1.72, -4.97, 19.49], [0.0, -7.96, 19.49], [-0.02, -5.99, 21.54], [-1.69, -8.94, 21.6], [-1.73, -6.97, 22.79], [1.73, -6.96, 22.66], [1.68, -5.0, 23.76], [0.06, -7.93, 23.86], [0.11, -5.9, 25.72], [-1.85, -3.06, 6.75], [-3.41, -3.95, 8.7], [-0.07, -4.01, 8.59], [0.0, -1.98, 9.69], [-1.74, -4.98, 9.84], [-1.7, -2.97, 10.96], [1.68, -3.0, 10.91], [0.0, -3.98, 13.01], [-3.45, -3.98, 13.01], [-1.72, -4.97, 15.11], [0.0, -1.99, 15.11], [-3.45, -5.97, 16.25], [-1.72, -2.98, 16.25], [0.0, -3.98, 17.39], [-3.45, -3.98, 17.39], [0.0, -1.99, 19.49], [-1.72, -4.97, 19.49], [-1.75, -3.0, 21.54], [-3.41, -5.95, 21.59], [-3.46, -3.99, 22.79], [0.01, -3.98, 22.65], [-0.04, -2.02, 23.76], [-1.65, -4.94, 23.85], [-1.6, -2.95, 25.72], [3.32, -12.01, 6.75], [1.76, -12.9, 8.7], [5.1, -12.97, 8.59], [5.17, -10.94, 9.69], [3.43, -13.93, 9.84], [3.47, -11.92, 10.96], [6.85, -11.96, 10.91], [5.17, -12.93, 13.01], [1.72, -12.93, 13.01], [3.45, -13.92, 15.11], [5.17, -10.94, 15.11], [1.72, -14.92, 16.25], [3.45, -11.94, 16.25], [5.17, -12.93, 17.39], [1.72, -12.93, 17.39], [5.17, -10.94, 19.49], [3.45, -13.92, 19.49], [3.42, -11.95, 21.54], [1.76, -14.9, 21.6], [1.71, -12.94, 22.8], [5.18, -12.93, 22.67], [5.12, -10.97, 23.76], [3.51, -13.9, 23.86], [3.54, -11.84, 25.76], [-1.21, -0.74, 54.49], [2.25, -6.7, 54.49], [-3.79, -2.22, 54.47], [-0.35, -8.19, 54.47], [3.8, -9.79, 52.98], [0.69, -3.63, 52.98], [-0.53, -10.76, 53.32], [-1.47, -3.35, 53.32], [-2.4, -1.63, 53.28], [-1.55, -9.1, 53.28], [-0.14, -5.63, 53.29], [0.77, -13.06, 53.29], [1.71, -14.77, 53.33], [0.88, -7.3, 53.33], [-2.58, -7.19, 53.37], [3.36, -11.72, 53.38], [1.92, -9.21, 53.42], [-4.03, -4.69, 53.42], [-2.2, -5.29, 52.81], [1.52, -11.1, 52.81], [-3.79, -2.22, 51.86], [-0.34, -8.19, 51.86], [-1.19, -0.73, 51.88], [2.24, -6.71, 51.88], [4.13, -9.42, 51.19], [0.21, -3.73, 51.2], [1.3, -11.16, 50.99], [-2.04, -5.12, 50.99], [-0.22, -8.0, 49.82], [2.88, -14.17, 49.82], [-4.32, -4.23, 49.8], [1.66, -8.74, 49.79], [0.14, -6.03, 49.76], [0.99, -13.5, 49.77], [2.86, -10.35, 49.78], [1.64, -3.09, 49.78], [-2.38, -7.69, 49.84], [3.68, -12.15, 49.84], [-0.14, -11.74, 49.58], [-0.81, -4.17, 49.59], [-1.89, -2.57, 49.77], [-0.99, -10.0, 49.76], [5.76, -12.53, 49.6], [2.08, -6.69, 49.6], [1.37, -11.15, 48.35], [-2.09, -5.18, 48.35], [4.0, -9.63, 48.19], [0.45, -3.72, 48.18], [-0.4, -8.2, 47.84], [-3.74, -2.17, 47.83], [2.23, -6.66, 47.68], [-1.21, -0.7, 47.68], [-2.24, -5.27, 46.44], [1.55, -11.06, 46.44], [-1.46, -3.24, 46.3], [-0.61, -10.71, 46.31], [-1.44, -8.97, 46.3], [-2.56, -1.65, 46.29], [0.79, -13.1, 46.3], [-0.09, -5.64, 46.3], [0.7, -7.39, 46.3], [1.9, -14.66, 46.3], [3.48, -11.71, 46.29], [-2.63, -7.29, 46.3], [-4.18, -4.6, 46.3], [1.93, -9.03, 46.3], [3.82, -9.73, 46.16], [0.65, -3.61, 46.16], [2.24, -6.66, 44.94], [-1.22, -0.7, 44.93], [-0.39, -8.21, 44.75], [-3.75, -2.17, 44.75], [-2.04, -5.15, 44.42], [1.32, -11.18, 44.42], [0.5, -3.7, 44.24], [3.96, -9.66, 44.23], [-1.09, -0.63, 43.01], [2.09, -6.74, 43.01], [1.75, -8.74, 42.87], [-4.36, -4.31, 42.87], [0.97, -13.57, 42.87], [0.2, -6.05, 42.87], [-3.14, -5.95, 42.87], [2.56, -10.61, 42.87], [3.67, -12.18, 42.86], [-2.34, -7.7, 42.87], [-1.0, -4.37, 42.88], [0.13, -11.69, 42.88], [-0.97, -10.11, 42.87], [-1.82, -2.64, 42.86], [-0.19, -8.06, 42.73], [-3.99, -2.28, 42.73], [0.51, -3.69, 41.49], [3.94, -9.66, 41.5], [-2.03, -5.16, 41.33], [1.31, -11.18, 41.33], [-1.26, -0.74, 40.98], [2.29, -6.65, 40.98], [-3.8, -2.19, 40.82], [-0.35, -8.16, 40.82], [3.79, -9.75, 39.59], [0.69, -3.6, 39.59], [-2.3, -1.51, 39.44], [3.47, -6.13, 39.44], [-0.6, -10.7, 39.45], [-1.47, -3.25, 39.45], [-0.08, -5.64, 39.45], [0.77, -13.1, 39.45], [6.73, -11.86, 39.45], [1.04, -7.2, 39.44], [-2.55, -7.24, 39.44], [3.4, -11.76, 39.44], [1.85, -9.08, 39.44], [-4.1, -4.56, 39.44], [-2.21, -5.25, 39.3], [1.51, -11.07, 39.3], [-3.79, -2.19, 38.08], [-0.36, -8.16, 38.08], [-1.25, -0.75, 37.9], [2.28, -6.64, 37.89], [3.99, -9.62, 37.56], [0.46, -3.72, 37.57], [1.36, -11.16, 37.38], [-2.07, -5.18, 37.38], [-0.23, -8.09, 36.16], [-3.94, -2.27, 36.16], [-4.28, -4.26, 36.02], [1.67, -8.79, 36.01], [0.11, -6.11, 36.01], [1.07, -13.51, 36.02], [2.89, -10.43, 36.02], [1.7, -3.15, 36.02], [-2.36, -7.7, 36.01], [3.69, -12.18, 36.01], [5.03, -8.85, 36.02], [-0.74, -4.23, 36.02], [-1.83, -2.65, 36.01], [-0.96, -10.1, 36.01], [-1.05, -0.6, 35.88], [2.04, -6.76, 35.88], [1.37, -11.15, 34.64], [-2.09, -5.18, 34.64], [4.0, -9.63, 34.48], [0.45, -3.72, 34.48], [-0.4, -8.2, 34.13], [-3.74, -2.17, 34.13], [2.23, -6.66, 33.97], [-1.21, -0.7, 33.97], [-2.17, -5.26, 32.73], [1.51, -11.06, 32.62], [-1.46, -3.27, 32.49], [-0.65, -10.72, 32.52], [-1.43, -8.97, 32.63], [-2.58, -1.63, 32.63], [0.78, -13.12, 32.56], [-0.09, -5.6, 32.52], [0.75, -7.42, 32.65], [1.87, -14.68, 32.68], [3.47, -11.78, 32.5], [-2.62, -7.28, 32.51], [-4.14, -4.62, 32.53], [1.91, -8.97, 32.58], [3.78, -9.77, 32.45], [0.66, -3.61, 32.48], [2.22, -6.65, 31.23], [-1.16, -0.72, 31.24], [-0.37, -8.12, 31.09], [-3.84, -2.27, 31.09], [-2.13, -5.21, 30.44], [1.22, -11.29, 30.47], [0.51, -3.67, 30.43], [4.12, -9.66, 30.43], [-1.31, -0.78, 29.42], [2.35, -6.62, 29.4], [1.61, -8.62, 29.13], [-4.45, -4.09, 28.91], [1.15, -13.8, 28.86], [0.28, -6.3, 28.96], [-3.49, -5.87, 28.84], [2.55, -10.31, 29.41], [3.67, -12.12, 29.03], [-2.44, -7.65, 28.95], [-0.78, -4.63, 29.16], [0.13, -12.06, 28.8], [-0.95, -10.23, 28.92], [-1.75, -2.7, 28.94], [-0.54, -8.29, 29.22], [-3.68, -2.16, 29.25], [0.41, -3.75, 27.81], [3.86, -9.72, 27.85], [-2.06, -5.17, 27.81], [1.44, -11.12, 27.87]], "largest_force_eV_per_A": 0.068}, "notes_on_the_results": {"warnings": ["Alone, the slab of RbHoO₂ has states deep in its gap, as a face that isn't fully reconstructed does. Its bare levels, the dipole and the work may therefore be far from a real surface's, and so may the line-up where the crystals hardly bond.", "Alone, the slab of NbO₂ has states deep in its gap, as a face that isn't fully reconstructed does. Its bare levels, the dipole and the work may therefore be far from a real surface's, and so may the line-up where the crystals hardly bond."]}, "run_times": ["structure search with the learned potential PET-MAD and D3 (288 atoms): 759 s on 16 vCPUs (AMD EPYC).", "r²SCAN+rVV10 potentials and edges of a bulk crystal in our DFT code, 2 runs (4 to 48 atoms): 5 to 22 s each on 16 vCPUs (AMD EPYC).", "HSE06 band edges of a bulk crystal in our DFT code (4 atoms): 18 s on 16 vCPUs (AMD EPYC).", "HSE06 band edges of a bulk crystal in our DFT code (48 atoms): 22 s on 60 vCPUs (AMD EPYC).", "r²SCAN+rVV10 relaxation of a slab in our DFT code, 4 runs (288 atoms): 2,066 to 3,935 s each on 60 vCPUs (AMD EPYC, Intel Xeon).", "r²SCAN+rVV10 single point of a slab in our DFT code, 2 runs (288 atoms): 366 to 610 s each on 60 vCPUs (AMD EPYC, Intel Xeon).", "r²SCAN+rVV10 relaxation of a slab in our DFT code, 3 runs (96 to 192 atoms): 209 to 1,614 s each on 16 vCPUs (AMD EPYC).", "r²SCAN+rVV10 single point of a slab in our DFT code, 3 runs (96 to 192 atoms): 84 to 179 s each on 16 vCPUs (AMD EPYC)."]}